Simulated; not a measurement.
{"material": "Pa-3 ZnSe₂(110) on R-3m RbHoO₂(0001)", "family": "junctions of semiconductors and insulators", "design": {"substrate": "RbHoO2", "film": "ZnSe2", "fit": 1}, "method": "One abrupt interface between two stoichiometric slabs in vacuum, at 0 K, with the film strained to the substrate. Indices are on the axes of each space group's standard setting. Each crystal was relaxed beforehand in r²SCAN+rVV10 in VASP. The learned potential PET-MAD ranked its faces and endings, and with D3 chose the arrangement, and but for magnetic metals and some other magnets set the film's thinning and inner displacements and each slab's far face, which DFT holds as they are. r²SCAN+rVV10 in our DFT code (PAW, 480 eV, dipole correction) relaxed up to 6 Å on each side of the interface, and the same atoms of each slab alone, for up to three pairs of endings. The values are those of the pair with the highest work of separation less the cost of its two cuts, which is the potential's less what the bare slabs gain in DFT. Band edges are those of the unstrained bulk crystals in HSE06, plus any spin–orbit shift from r²SCAN in VASP, lined up by the atoms' potentials in each slab's middle, and followed to the interface along any field there.", "check_against_measurements": {"summary": "The valence offsets were compared with published measurements on 103 pairs, whatever face was measured, and the conduction offsets on 40, many of them derived from measured gaps. They were 0.91 and 0.93 eV off (root mean square). Half of the valence offsets were within 0.38 eV, but 19 missed by over 1 eV, and the worst by 3.9 eV. Sorted afterwards, those with a face that is said to be made neutral by a partly filled plane, or with a warning of a field, did no better than predicting no change, and those with a gap of over 6 eV were about 1.2 eV off. The work and the dipole are unchecked. About a fifth of the library was added after this comparison: most of its magnets, ordered alloys and semimetals, every crystal of over 24 atoms, and those with Pr, Nd or a noble gas.", "properties": {"valence offset": {"bar": "missed, with a mean error in a change of 0.92 eV, against a bar of 0.35 and 1.76 for predicting no change", "least_change_taken_as_resolved": "0.95 eV"}, "conduction offset": {"bar": "missed, with a mean error in a change of 0.70 eV, against a bar of 0.35 and 1.42 for predicting no change", "least_change_taken_as_resolved": "0.95 eV"}}}, "known_limit": "Where our DFT code holds a lanthanide's 4f shell in the core, it uses pslibrary's PAW files with an added f projector. That projector was set by agreement with VASP, so a repeat in VASP isn't wholly independent.", "warnings": ["The 4f electrons of Ho are held in the core, as for a trivalent atom, by pslibrary's PAW files with an added f projector that was set by agreement with VASP.", "Nothing tests how far the two crystals would react in time, or whether this interface could be grown. Other faces, endings or oxygen contents can give very different values."], "caution": "Some of these results are doubtful; see the notes after them.", "substrate": {"formula": "RbHoO2", "space_group": "R-3m", "lattice_lengths_A": [3.446, 3.446, 19.424], "face": "(0001)", "cells_in_the_ending": 2, "outer_planes_before_relaxing": "Rb, O₂ at 2.1 Å", "on_the_relaxed_bare_face": "each element's outermost atom lies at a depth of 0.0 Å for Rb, 1.8 Å for O and 2.9 Å for Ho", "hse06_gap_eV": 5.06, "r2scan_rvv10_gap_without_spin_orbit_coupling_eV": 4.07, "spin_orbit_coupling_included": true, "bare_ionisation_energy_eV": 2.21, "bare_electron_affinity_eV": -2.85}, "film": {"formula": "ZnSe2", "space_group": "Pa-3", "lattice_lengths_A": [6.28, 6.28, 6.28], "face": "(110)", "cells_in_the_ending": 1, "outer_planes_before_relaxing": "Se, Zn₂Se₂ at 1.0 Å, Se₂ at 2.1 Å (the cut goes through a plane of Se₂, and leaves it partly filled, with Se)", "on_the_relaxed_bare_face": "each element's outermost atom lies at a depth of 0.0 Å for Se and 1.4 Å for Zn", "note": "The lattice lengths are the unstrained crystal's, and the bare levels the strained film's.", "hse06_gap_eV": 1.65, "r2scan_rvv10_gap_without_spin_orbit_coupling_eV": 1.12, "spin_orbit_coupling_included": true, "bare_ionisation_energy_eV": 5.39, "bare_electron_affinity_eV": 3.74}, "fit": "2 cells of ZnSe₂(110) on 10 of RbHoO₂(0001), with [001] along [1-100], in 102.8 Å² and 240 atoms; the film is strained by −3.0% and −5.0% in the plane and +3.8% along its normal", "values": {"valence_offset_eV": 0.48, "conduction_offset_eV": -2.93, "work_of_separation_J_per_m2": 0.45, "shortest_distance_across_A": 3.31, "interface_dipole_eV": 3.66, "alignment": "straddling (type I), with the lower conduction edge in ZnSe₂ and the higher valence edge in ZnSe₂"}, "standard_errors": {}, "definitions": {"valence_offset_eV": "The film's valence edge less the substrate's.", "conduction_offset_eV": "The film's conduction edge less the substrate's.", "work_of_separation_J_per_m2": "The energy to part the interface into two relaxed slabs, with the film still strained.", "shortest_distance_across_A": "The shortest distance between an atom of the substrate and one of the film.", "interface_dipole_eV": "How far joining raises the film's levels against the substrate's, from where a common vacuum level puts them."}, "search": ["the learned potential PET-MAD, with D3's dispersion, relaxed 32 placings, and has a work of separation of 0.57 J/m² for this one", "RbHoO₂(0001) is made neutral by a partly filled outer plane, and ends, before relaxing and in 2 cells of its face, in Rb, O₂ at 2.1 Å", "ZnSe₂ ends, before relaxing and in one cell of its face, in Se, Zn₂Se₂ at 1.0 Å, Se₂ at 2.1 Å (the cut goes through a plane of Se₂, and leaves it partly filled, with Se)", "the potential has no spin, and was given Y in place of Ho"], "other_endings": [], "bonding": "shortest distance across 3.31 Å (Se–Rb, the film's atom first); contacts within 1.17 times their covalent radii and 0.7 Å of both atoms' shortest: Se–Rb 9.7 per nm² at 3.31–3.89 Å, Zn–Rb 1.9 per nm² at 3.89–3.93 Å", "structure": {"cell_A": [[-5.168, -2.984, 0.0], [8.614, -14.92, 0.0], [0.0, 0.0, 57.6]], "symbols": "Rb O O Ho Ho O O Rb Rb O O Ho Ho O O Rb Rb O O Ho Ho O O Rb Rb O O Ho Ho O O Rb Rb O O Ho Ho O O Rb Rb O O Ho Ho O O Rb Rb O O Ho Ho O O Rb Rb O O Ho Ho O O Rb Rb O O Ho Ho O O Rb Rb O O Ho Ho O O Rb Rb O O Ho Ho O O Rb Rb O O Ho Ho O O Rb Rb O O Ho Ho O O Rb Rb O O Ho Ho O O Rb Rb O O Ho Ho O O Rb Se Zn Zn Se Se Se Se Zn Zn Se Se Se Se Zn Zn Se Se Se Se Zn Zn Se Se Se Se Zn Zn Se Se Se Se Zn Zn Se Se Se Se Zn Zn Se Se Se Se Zn Zn Se Se Se Se Zn Zn Se Se Se Se Zn Zn Se Se Se Se Zn Zn Se Se Se Se Zn Zn Se Se Se Se Zn Zn Se Se Se Se Zn Zn Se Se Se Se Zn Zn Se Se Se Se Zn Zn Se Se Se Se Zn Zn Se Se Se Se Zn Zn Se Se Se Se Zn Zn Se Se Se Se Zn Zn Se Se Se", "substrate_atoms": 120, "positions_from_the_learned_potential_A": [[3.32, -12.01, 6.78], [1.76, -12.9, 8.73], [5.1, -12.97, 8.62], [5.17, -10.94, 9.72], [3.43, -13.93, 9.87], [3.47, -11.92, 11.0], [6.85, -11.96, 10.95], [5.17, -12.93, 13.05], [1.72, -12.93, 13.05], [3.45, -13.92, 15.15], [5.17, -10.94, 15.15], [1.72, -14.92, 16.28], [3.45, -11.94, 16.28], [5.17, -12.93, 17.42], [1.72, -12.93, 17.42], [5.17, -10.94, 19.52], [3.45, -13.92, 19.52], [3.42, -11.95, 21.5], [1.75, -14.9, 21.56], [1.71, -12.94, 22.8], [5.18, -12.93, 22.67], [5.11, -10.97, 23.78], [3.5, -13.88, 23.89], [3.5, -11.87, 25.79], [1.59, -9.03, 6.78], [0.04, -9.92, 8.73], [3.38, -9.98, 8.62], [3.45, -7.95, 9.72], [1.71, -10.95, 9.87], [1.74, -8.94, 11.0], [5.13, -8.97, 10.95], [3.45, -9.95, 13.05], [-0.0, -9.95, 13.05], [1.72, -10.94, 15.15], [3.45, -7.96, 15.15], [-0.0, -11.94, 16.28], [1.72, -8.95, 16.28], [3.45, -9.95, 17.42], [-0.0, -9.95, 17.42], [3.45, -7.96, 19.52], [1.72, -10.94, 19.52], [1.7, -8.96, 21.49], [0.03, -11.92, 21.54], [-0.02, -9.95, 22.8], [3.45, -9.95, 22.66], [3.4, -7.98, 23.76], [1.77, -10.91, 23.86], [1.85, -8.87, 25.73], [-0.13, -6.04, 6.78], [-1.68, -6.94, 8.73], [1.66, -7.0, 8.62], [1.73, -4.97, 9.72], [-0.02, -7.96, 9.87], [0.02, -5.95, 11.0], [3.41, -5.99, 10.95], [1.72, -6.96, 13.05], [-1.72, -6.96, 13.05], [-0.0, -7.96, 15.15], [1.72, -4.97, 15.15], [-1.72, -8.95, 16.28], [-0.0, -5.97, 16.28], [1.72, -6.96, 17.42], [-1.72, -6.96, 17.42], [1.72, -4.97, 19.52], [-0.0, -7.96, 19.52], [-0.02, -5.97, 21.5], [-1.69, -8.92, 21.54], [-1.73, -6.96, 22.83], [1.73, -6.95, 22.65], [1.69, -5.0, 23.78], [0.06, -7.92, 23.86], [0.23, -5.86, 25.83], [-1.85, -3.06, 6.78], [-3.41, -3.95, 8.73], [-0.07, -4.01, 8.62], [0.0, -1.98, 9.72], [-1.74, -4.98, 9.87], [-1.7, -2.97, 11.0], [1.68, -3.0, 10.95], [-0.0, -3.98, 13.05], [-3.45, -3.98, 13.05], [-1.72, -4.97, 15.15], [-0.0, -1.99, 15.15], [-3.45, -5.97, 16.28], [-1.72, -2.98, 16.28], [-0.0, -3.98, 17.42], [-3.45, -3.98, 17.42], [-0.0, -1.99, 19.52], [-1.72, -4.97, 19.52], [-1.74, -2.99, 21.51], [-3.41, -5.94, 21.56], [-3.46, -3.98, 22.82], [0.01, -3.97, 22.68], [-0.04, -2.01, 23.79], [-1.66, -4.94, 23.9], [-1.63, -2.92, 25.83], [5.04, -15.0, 6.78], [3.48, -15.89, 8.73], [6.82, -15.95, 8.62], [6.9, -13.92, 9.72], [5.15, -16.92, 9.87], [5.19, -14.9, 11.0], [8.57, -14.94, 10.95], [6.89, -15.91, 13.05], [3.45, -15.91, 13.05], [5.17, -16.91, 15.15], [6.89, -13.92, 15.15], [3.45, -17.9, 16.28], [5.17, -14.92, 16.28], [6.89, -15.91, 17.42], [3.45, -15.91, 17.42], [6.89, -13.92, 19.52], [5.17, -16.91, 19.52], [5.15, -14.93, 21.51], [3.48, -17.88, 21.56], [3.44, -15.92, 22.83], [-1.71, -0.99, 22.68], [6.85, -13.94, 23.78], [5.23, -16.87, 23.89], [5.37, -14.78, 25.82], [-2.11, -2.68, 50.82], [1.7, -5.35, 49.3], [-0.46, -1.63, 49.44], [0.28, -7.26, 49.95], [-1.95, -6.43, 49.86], [-3.53, -3.36, 49.02], [0.05, -3.8, 48.3], [0.29, -8.58, 47.75], [-1.99, -5.12, 47.62], [3.02, -6.06, 47.34], [-1.55, -0.92, 47.32], [1.28, -3.14, 46.38], [-0.24, -6.51, 46.09], [-0.38, -1.63, 45.11], [1.78, -5.36, 45.1], [-1.92, -3.64, 45.11], [-4.01, -2.6, 45.11], [-1.39, -7.18, 44.13], [2.28, -7.57, 43.77], [-1.89, -4.99, 42.8], [0.27, -8.72, 42.8], [0.77, -2.33, 42.8], [0.63, -4.66, 42.8], [3.43, -6.88, 41.83], [-2.38, -2.79, 41.47], [1.78, -5.36, 40.5], [-0.38, -1.63, 40.49], [0.23, -7.37, 40.5], [-1.85, -6.33, 40.5], [-3.54, -3.45, 39.52], [0.12, -3.84, 39.17], [0.27, -8.72, 38.19], [-1.88, -4.99, 38.19], [2.92, -6.06, 38.19], [-1.53, -0.94, 38.19], [1.27, -3.15, 37.22], [-0.23, -6.52, 36.86], [-0.38, -1.63, 35.89], [1.78, -5.36, 35.89], [-1.92, -3.64, 35.89], [-4.01, -2.6, 35.89], [-1.39, -7.18, 34.91], [2.28, -7.57, 34.56], [-1.87, -4.97, 33.71], [0.26, -8.76, 33.68], [0.77, -2.34, 33.56], [0.64, -4.67, 33.55], [3.43, -6.88, 32.6], [-2.37, -2.82, 32.29], [1.87, -5.39, 31.02], [-0.46, -1.66, 31.26], [0.27, -7.3, 31.39], [-1.86, -6.35, 31.39], [-3.55, -3.52, 30.37], [0.22, -3.89, 29.63], [0.22, -8.78, 29.47], [-1.95, -5.1, 29.29], [3.05, -6.1, 28.74], [-1.64, -0.97, 28.89], [1.56, -3.06, 27.82], [2.2, -10.14, 50.82], [6.01, -12.81, 49.3], [3.84, -9.09, 49.44], [4.59, -14.72, 49.95], [2.35, -13.89, 49.86], [0.78, -10.82, 49.02], [4.36, -11.26, 48.3], [4.6, -16.04, 47.75], [2.32, -12.58, 47.62], [7.32, -13.52, 47.34], [2.76, -8.38, 47.32], [5.59, -10.6, 46.38], [4.07, -13.97, 46.09], [3.93, -9.09, 45.11], [6.08, -12.82, 45.1], [2.39, -11.1, 45.11], [0.3, -10.06, 45.11], [2.92, -14.64, 44.13], [6.58, -15.03, 43.77], [2.42, -12.45, 42.8], [4.58, -16.18, 42.8], [5.08, -9.79, 42.8], [4.93, -12.12, 42.8], [7.73, -14.34, 41.83], [1.93, -10.25, 41.47], [6.08, -12.82, 40.5], [3.93, -9.09, 40.49], [4.54, -14.83, 40.5], [2.45, -13.79, 40.5], [0.77, -10.91, 39.52], [4.43, -11.3, 39.17], [4.57, -16.18, 38.19], [2.42, -12.45, 38.19], [7.23, -13.52, 38.19], [2.78, -8.39, 38.19], [5.58, -10.61, 37.22], [4.08, -13.98, 36.86], [3.93, -9.09, 35.89], [6.08, -12.82, 35.89], [2.39, -11.1, 35.89], [0.3, -10.06, 35.89], [2.92, -14.64, 34.91], [6.58, -15.03, 34.56], [2.45, -12.43, 33.71], [4.57, -16.22, 33.67], [5.08, -9.8, 33.57], [4.95, -12.13, 33.56], [7.74, -14.35, 32.6], [1.94, -10.28, 32.33], [6.21, -12.87, 31.0], [3.85, -9.1, 31.31], [4.6, -14.77, 31.39], [2.46, -13.82, 31.41], [0.77, -10.98, 30.4], [4.55, -11.34, 29.68], [4.53, -16.22, 29.44], [2.39, -12.53, 29.34], [7.36, -13.54, 28.7], [2.69, -8.45, 28.99], [5.9, -10.51, 27.89]], "relaxed_positions_A": [[3.32, -12.01, 6.78], [1.76, -12.9, 8.73], [5.1, -12.97, 8.62], [5.17, -10.94, 9.72], [3.43, -13.93, 9.87], [3.47, -11.92, 11.0], [6.85, -11.96, 10.95], [5.17, -12.93, 13.05], [1.72, -12.93, 13.05], [3.45, -13.92, 15.15], [5.17, -10.94, 15.15], [1.72, -14.92, 16.28], [3.45, -11.94, 16.28], [5.17, -12.93, 17.42], [1.72, -12.93, 17.42], [5.17, -10.94, 19.52], [3.45, -13.92, 19.52], [3.42, -11.95, 21.57], [1.76, -14.9, 21.63], [1.71, -12.94, 22.83], [5.18, -12.92, 22.7], [5.11, -10.97, 23.79], [3.5, -13.88, 23.89], [3.47, -11.87, 25.82], [1.59, -9.03, 6.78], [0.04, -9.92, 8.73], [3.38, -9.98, 8.62], [3.45, -7.95, 9.72], [1.71, -10.95, 9.87], [1.74, -8.94, 11.0], [5.13, -8.97, 10.95], [3.45, -9.95, 13.05], [0.0, -9.95, 13.05], [1.72, -10.94, 15.15], [3.45, -7.96, 15.15], [0.0, -11.94, 16.28], [1.72, -8.95, 16.28], [3.45, -9.95, 17.42], [0.0, -9.95, 17.42], [3.45, -7.96, 19.52], [1.72, -10.94, 19.52], [1.71, -8.97, 21.55], [0.03, -11.92, 21.62], [-0.01, -9.95, 22.8], [3.45, -9.94, 22.71], [3.39, -7.97, 23.78], [1.77, -10.91, 23.86], [1.6, -8.95, 25.79], [-0.13, -6.04, 6.78], [-1.68, -6.94, 8.73], [1.66, -7.0, 8.62], [1.73, -4.97, 9.72], [-0.02, -7.96, 9.87], [0.02, -5.95, 11.0], [3.41, -5.99, 10.95], [1.72, -6.96, 13.05], [-1.72, -6.96, 13.05], [0.0, -7.96, 15.15], [1.72, -4.97, 15.15], [-1.72, -8.95, 16.28], [0.0, -5.97, 16.28], [1.72, -6.96, 17.42], [-1.72, -6.96, 17.42], [1.72, -4.97, 19.52], [0.0, -7.96, 19.52], [-0.01, -5.96, 21.54], [-1.67, -8.93, 21.59], [-1.68, -6.93, 22.85], [1.75, -6.95, 22.66], [1.72, -4.97, 23.69], [0.09, -7.92, 23.83], [0.82, -5.6, 26.0], [-1.85, -3.06, 6.78], [-3.41, -3.95, 8.73], [-0.07, -4.01, 8.62], [0.0, -1.98, 9.72], [-1.74, -4.98, 9.87], [-1.7, -2.97, 11.0], [1.68, -3.0, 10.95], [0.0, -3.98, 13.05], [-3.45, -3.98, 13.05], [-1.72, -4.97, 15.15], [0.0, -1.99, 15.15], [-3.45, -5.97, 16.28], [-1.72, -2.98, 16.28], [0.0, -3.98, 17.42], [-3.45, -3.98, 17.42], [0.0, -1.99, 19.52], [-1.72, -4.97, 19.52], [-1.74, -2.97, 21.56], [-3.39, -5.91, 21.61], [-3.44, -3.97, 22.84], [0.03, -3.95, 22.67], [-0.03, -2.01, 23.78], [-1.63, -4.9, 23.84], [-1.56, -3.04, 25.88], [5.04, -15.0, 6.78], [3.48, -15.89, 8.73], [6.82, -15.95, 8.62], [6.9, -13.92, 9.72], [5.15, -16.92, 9.87], [5.19, -14.9, 11.0], [8.57, -14.94, 10.95], [6.89, -15.91, 13.05], [3.45, -15.91, 13.05], [5.17, -16.91, 15.15], [6.89, -13.92, 15.15], [3.45, -17.9, 16.28], [5.17, -14.92, 16.28], [6.89, -15.91, 17.42], [3.45, -15.91, 17.42], [6.89, -13.92, 19.52], [5.17, -16.91, 19.52], [5.15, -14.93, 21.58], [3.48, -17.87, 21.63], [3.44, -15.91, 22.85], [-1.71, -0.99, 22.72], [6.85, -13.94, 23.79], [5.24, -16.86, 23.9], [5.32, -14.83, 25.84], [-2.22, -2.74, 50.94], [1.59, -5.41, 49.42], [-0.58, -1.7, 49.56], [0.17, -7.33, 50.07], [-2.07, -6.49, 49.98], [-3.64, -3.42, 49.14], [-0.06, -3.86, 48.42], [0.18, -8.64, 47.87], [-2.1, -5.18, 47.74], [2.9, -6.12, 47.46], [-1.66, -0.98, 47.44], [1.17, -3.21, 46.5], [-0.35, -6.58, 46.21], [-0.49, -1.69, 45.23], [1.66, -5.42, 45.22], [-2.03, -3.71, 45.23], [-4.12, -2.66, 45.23], [-1.5, -7.25, 44.25], [2.16, -7.63, 43.9], [-2.0, -5.05, 42.92], [0.16, -8.78, 42.92], [0.66, -2.39, 42.92], [0.51, -4.73, 42.92], [3.31, -6.95, 41.95], [-2.49, -2.85, 41.59], [1.66, -5.42, 40.62], [-0.49, -1.69, 40.61], [0.12, -7.44, 40.62], [-1.97, -6.39, 40.62], [-3.65, -3.52, 39.64], [0.01, -3.9, 39.29], [0.15, -8.78, 38.31], [-2.0, -5.05, 38.31], [2.81, -6.12, 38.31], [-1.64, -1.0, 38.31], [1.16, -3.22, 37.34], [-0.34, -6.58, 36.98], [-0.49, -1.69, 36.01], [1.66, -5.42, 36.01], [-2.03, -3.71, 36.01], [-4.12, -2.66, 36.01], [-1.5, -7.25, 35.03], [2.16, -7.63, 34.68], [-1.97, -5.03, 33.74], [0.2, -8.87, 33.72], [0.65, -2.41, 33.73], [0.52, -4.74, 33.75], [3.29, -6.88, 32.74], [-2.51, -2.85, 32.38], [1.69, -5.27, 30.39], [-0.4, -2.06, 31.37], [0.27, -7.19, 31.43], [-1.99, -6.53, 31.54], [-3.68, -3.62, 30.47], [0.07, -3.7, 29.6], [0.26, -8.66, 29.47], [-1.84, -5.12, 29.53], [3.22, -5.67, 28.42], [-1.77, -1.01, 28.87], [3.13, -3.34, 27.52], [2.08, -10.2, 50.94], [5.9, -12.87, 49.42], [3.73, -9.15, 49.56], [4.48, -14.79, 50.07], [2.24, -13.95, 49.98], [0.67, -10.88, 49.14], [4.24, -11.32, 48.42], [4.48, -16.1, 47.87], [2.2, -12.64, 47.74], [7.21, -13.58, 47.46], [2.65, -8.44, 47.44], [5.48, -10.67, 46.5], [3.96, -14.04, 46.21], [3.82, -9.15, 45.23], [5.97, -12.88, 45.22], [2.27, -11.17, 45.23], [0.19, -10.12, 45.23], [2.81, -14.71, 44.25], [6.47, -15.09, 43.9], [2.31, -12.51, 42.92], [4.46, -16.24, 42.92], [4.96, -9.85, 42.92], [4.82, -12.19, 42.92], [7.62, -14.41, 41.95], [1.81, -10.31, 41.59], [5.97, -12.88, 40.62], [3.82, -9.15, 40.61], [4.43, -14.9, 40.62], [2.34, -13.85, 40.62], [0.65, -10.98, 39.64], [4.32, -11.36, 39.29], [4.46, -16.24, 38.31], [2.31, -12.51, 38.31], [7.12, -13.58, 38.31], [2.67, -8.46, 38.31], [5.47, -10.68, 37.34], [3.97, -14.04, 36.98], [3.82, -9.15, 36.01], [5.97, -12.88, 36.01], [2.27, -11.17, 36.01], [0.19, -10.12, 36.01], [2.81, -14.71, 35.03], [6.47, -15.09, 34.68], [2.31, -12.48, 33.8], [4.43, -16.29, 33.74], [4.95, -9.84, 33.73], [4.84, -12.17, 33.71], [7.63, -14.45, 32.7], [1.88, -10.32, 32.37], [6.11, -12.92, 30.87], [3.47, -8.88, 31.13], [4.51, -14.79, 31.45], [2.33, -13.88, 31.48], [0.56, -10.96, 30.51], [4.42, -11.39, 29.71], [4.47, -16.31, 29.53], [2.2, -12.49, 29.44], [7.29, -13.57, 28.71], [2.59, -8.45, 28.9], [5.83, -10.57, 27.92]], "largest_force_eV_per_A": 0.06}, "notes_on_the_results": {"warnings": ["Alone, the slab of RbHoO₂ has states deep in its gap, as a face that isn't fully reconstructed does. Its bare levels, the dipole and the work may therefore be far from a real surface's, and so may the line-up where the crystals hardly bond.", "ZnSe₂'s bare levels, and so the dipole, are those of its partly filled plane, and may be far from a real surface's. So may the line-up, where the crystals hardly bond.", "The joined cell has next to no gap in r²SCAN, so the offsets depend on how the states there are filled.", "The joined cell has rearranged, moving an atom of Se in ZnSe₂ by 2.1 Å, and another search could end elsewhere."]}, "run_times": ["structure search with the learned potential PET-MAD and D3 (240 atoms): 462 s on 16 vCPUs (AMD EPYC).", "r²SCAN+rVV10 potentials and edges of a bulk crystal in our DFT code, 2 runs (4 to 12 atoms): 4 to 5 s each on 16 vCPUs (AMD EPYC).", "HSE06 band edges of a bulk crystal in our DFT code (4 atoms): 18 s on 16 vCPUs (AMD EPYC).", "HSE06 band edges of a bulk crystal in our DFT code (12 atoms): 35 s on 16 vCPUs (Intel Xeon).", "r²SCAN+rVV10 relaxation of a slab in our DFT code (240 atoms): 2,657 s on 60 vCPUs (Intel Xeon).", "r²SCAN+rVV10 single point of a slab in our DFT code (240 atoms): 460 s on 60 vCPUs (AMD EPYC).", "r²SCAN+rVV10 relaxation of a slab in our DFT code, 2 runs (120 atoms): 367 to 985 s each on 16 vCPUs (Intel Xeon).", "r²SCAN+rVV10 single point of a slab in our DFT code, 2 runs (120 atoms): 149 to 317 s each on 16 vCPUs (Intel Xeon)."]}